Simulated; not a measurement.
{"material": "One layer of boron phosphide on one polar layer of α-In₂Se₃-type Ga₂Se₃, in both of its polarities", "series": ["One layer of a semiconductor on one of α-In₂Se₃-type Ga₂Se₃: the semiconductor, and with it the polar layer's strain changes", "One layer of boron phosphide on one polar layer: the polar layer, and with it that layer's strain changes"], "method": "Plane-wave PAW DFT in VASP, with static nuclei and a dipole correction, for a free-standing stack. It's relaxed in r²SCAN+rVV10 at 480 eV and 6×6 k-points, and again in each of rev-vdW-DF2 and optB86b-vdW, on that method's own lattice. The cell has 2×2 of the semiconductor, on its own lattice, over √3×√3 of the polar layer, which is strained to fit it. Their lattices are 30° apart. HSE06-D3(BJ) gives single points on the r²SCAN+rVV10 structures, at 350 eV and 3×3 k-points. Levels are generalised Kohn–Sham ones, on the mesh and the lines of symmetry, or for HSE06 on its mesh and at the main method's edges and valleys. Spin–orbit coupling is left out unless it's named, and starts with spin were tried in r²SCAN+rVV10. Each layer's type of structure is assumed, and it may never have been made in that form. In each polarity, every registry in which the layers share a threefold axis was roughly relaxed in rev-vdW-DF2, with the semiconductor as it is and turned by 60°, and all methods take the lowest. No lower symmetry was tried. The FFT grids are set by hand, so that compared runs share them, and VASP warns wherever one is under its accurate size.", "definitions": "The binding energy is against the layers alone on the same lattice, per area of one interface, and a spacing is between the facing planes of atoms. The potential's step is the electrostatic potential in the vacuum above less that below, and so is positive where the dipole points up. An electron's vacuum level is that much higher below than above. The polarisation is the dipole per area, which is ε₀ times the step. The moved electrons are those that cross the middle of a gap as the layers are put together. A layer's edge is its highest filled or lowest empty state that lies mostly on its atoms, and is null if under 70% of that state does, if it may be a nearly free state, if the filled and empty bands cross, or if none was among the calculated bands.", "known_errors": ["These junctions weren't checked against measurements. The polar layer's strain moves its band edges, and a real junction would have a moiré in its place.", "These methods' gaps, HSE06's included, are usually under a free layer's quasiparticle gap, so they can close the gap, and move charge across it, where a real junction wouldn't."], "layers_from_the_bottom": [{"layer": "α-In₂Se₃-type Ga₂Se₃", "structure": "of α-In₂Se₃'s type", "r²SCAN+rVV10": {"own_lattice_constant_A": 3.776, "strain_percent": -2.19, "size_of_its_own_step_V": 1.34}}, {"layer": "boron phosphide", "structure": "a flat honeycomb", "r²SCAN+rVV10": {"own_lattice_constant_A": 3.199, "strain_percent": 0.0, "size_of_its_own_step_V": 0.0}}], "polarities": {"its dipole towards the semiconductor, which lies on its fourfold side": {"rev-vdW-DF2's_rough_energy_in_each_registry_meV_per_A2": [0.0, 0.02, 0.03], "binding_energy_meV_per_A2": {"r²SCAN+rVV10": 13.9}, "spacing_A": {"r²SCAN+rVV10": 3.73, "rev-vdW-DF2": 3.63, "optB86b-vdW": 3.62}, "potential's_step_V": {"r²SCAN+rVV10": 1.39, "rev-vdW-DF2": 1.239, "optB86b-vdW": 1.246, "HSE06-D3(BJ)": 1.441}, "electrons_moved_up_to_the_semiconductor_1e12_per_cm2": {"r²SCAN+rVV10": [-3.41]}, "gap_eV": {"r²SCAN+rVV10": 0.538, "HSE06": 0.859}, "valence_and_conduction_edges_against_the_vacuum_above_eV": {"r²SCAN+rVV10": [-4.785, -4.247], "HSE06": [-4.986, -4.126]}, "their_places_in_the_common_cell's_folded_zone": {"r²SCAN+rVV10": ["0.41 of the way from Γ to K, with 100% and 0% on the layers from the bottom", "K, with 3% and 97% on the layers from the bottom"], "rev-vdW-DF2 with spin–orbit coupling": ["0.35 of the way from Γ to K, with 100% and 0% on the layers from the bottom", "K, with 5% and 95% on the layers from the bottom"], "HSE06": ["0.41 of the way from Γ to K, with 100% and 0% on the layers from the bottom", "K, with 3% and 97% on the layers from the bottom"]}, "alignment": {"r²SCAN+rVV10": "staggered, with the valence edge on the polar layer and the conduction edge on the semiconductor", "rev-vdW-DF2": "staggered, with the valence edge on the polar layer and the conduction edge on the semiconductor", "rev-vdW-DF2 with spin–orbit coupling": "staggered, with the valence edge on the polar layer and the conduction edge on the semiconductor", "optB86b-vdW": "staggered, with the valence edge on the polar layer and the conduction edge on the semiconductor", "HSE06": "staggered, with the valence edge on the polar layer and the conduction edge on the semiconductor"}, "semiconductor's_valence_and_conduction_edges_over_the_polar_layer's_eV": {"r²SCAN+rVV10": [-0.536, -0.831], "rev-vdW-DF2": [-0.613, -0.665], "rev-vdW-DF2 with spin–orbit coupling": [-0.621, -0.656], "optB86b-vdW": [-0.617, -0.694], "HSE06": [-0.468, -0.965]}, "semiconductor's_edges_against_the_vacuum_below_the_polar_layer_eV": {"r²SCAN+rVV10": [-6.71, -5.637], "rev-vdW-DF2": [-6.561, -5.658], "rev-vdW-DF2 with spin–orbit coupling": [-6.555, -5.651], "optB86b-vdW": [-6.546, -5.636], "HSE06": [-6.894, -5.567]}}, "its dipole away from the semiconductor, which lies on its sixfold side": {"rev-vdW-DF2's_rough_energy_in_each_registry_meV_per_A2": [0.0, 0.02, 0.05], "binding_energy_meV_per_A2": {"r²SCAN+rVV10": 14.62}, "spacing_A": {"r²SCAN+rVV10": 3.68, "rev-vdW-DF2": 3.58, "optB86b-vdW": 3.58}, "potential's_step_V": {"r²SCAN+rVV10": -1.146, "rev-vdW-DF2": -0.89, "optB86b-vdW": -0.907, "HSE06-D3(BJ)": -1.221}, "electrons_moved_up_to_the_semiconductor_1e12_per_cm2": {"r²SCAN+rVV10": [-7.36]}, "gap_eV": {"r²SCAN+rVV10": 0.73, "rev-vdW-DF2": 0.634, "rev-vdW-DF2 with spin–orbit coupling": 0.63, "optB86b-vdW": 0.653, "HSE06": 1.032}, "valence_and_conduction_edges_against_the_vacuum_above_eV": {"r²SCAN+rVV10": [-5.347, -4.617], "rev-vdW-DF2": [-5.362, -4.728], "rev-vdW-DF2 with spin–orbit coupling": [-5.361, -4.731], "optB86b-vdW": [-5.339, -4.686], "HSE06": [-5.472, -4.441]}, "their_places_in_the_common_cell's_folded_zone": {"r²SCAN+rVV10": ["K, with 5% and 95% on the layers from the bottom", "M, with 98% and 2% on the layers from the bottom"], "rev-vdW-DF2 with spin–orbit coupling": ["K, with 8% and 92% on the layers from the bottom", "0.11 of the way from M to K, with 98% and 2% on the layers from the bottom"], "HSE06": ["K, with 4% and 96% on the layers from the bottom", "M, with 99% and 1% on the layers from the bottom"]}, "alignment": {"r²SCAN+rVV10": "staggered, with the valence edge on the semiconductor and the conduction edge on the polar layer", "rev-vdW-DF2": "staggered, with the valence edge on the semiconductor and the conduction edge on the polar layer", "rev-vdW-DF2 with spin–orbit coupling": "staggered, with the valence edge on the semiconductor and the conduction edge on the polar layer", "optB86b-vdW": "staggered, with the valence edge on the semiconductor and the conduction edge on the polar layer", "HSE06": "staggered, with the valence edge on the semiconductor and the conduction edge on the polar layer"}, "semiconductor's_valence_and_conduction_edges_over_the_polar_layer's_eV": {"r²SCAN+rVV10": [0.65, 0.874], "rev-vdW-DF2": [0.335, 0.795], "rev-vdW-DF2 with spin–orbit coupling": [0.323, 0.798], "optB86b-vdW": [0.348, 0.791], "HSE06": [0.805, 0.882]}, "semiconductor's_edges_against_the_vacuum_below_the_polar_layer_eV": {"r²SCAN+rVV10": [-4.2, -2.596], "rev-vdW-DF2": [-4.472, -3.043], "rev-vdW-DF2 with spin–orbit coupling": [-4.475, -3.047], "optB86b-vdW": [-4.432, -2.987], "HSE06": [-4.252, -2.338]}}}, "changes_as_the_dipole_turns_towards_the_semiconductor": {"energy_meV_per_A2": {"r²SCAN+rVV10": 0.73, "rev-vdW-DF2": 0.95, "optB86b-vdW": 0.85, "HSE06-D3(BJ)": 1.01}, "methods_agree_on_the_lower_polarity": "yes", "potential's_step_V": {"r²SCAN+rVV10": 2.536, "rev-vdW-DF2": 2.129, "optB86b-vdW": 2.153, "HSE06-D3(BJ)": 2.662}, "mean_electrostatic_potential_at_the_semiconductor's_atoms_over_the_polar_layer's_V": {"r²SCAN+rVV10": 1.199, "rev-vdW-DF2": 0.972, "rev-vdW-DF2 with spin–orbit coupling": 0.967, "optB86b-vdW": 0.988, "HSE06": 1.28}, "semiconductor's_valence_edge_over_the_polar_layer's_eV": {"r²SCAN+rVV10": -1.185, "rev-vdW-DF2": -0.948, "rev-vdW-DF2 with spin–orbit coupling": -0.944, "optB86b-vdW": -0.965, "HSE06": -1.273, "methods_agree_on_the_sign": "yes"}, "semiconductor's_conduction_edge_over_the_polar_layer's_eV": {"r²SCAN+rVV10": -1.706, "rev-vdW-DF2": -1.46, "rev-vdW-DF2 with spin–orbit coupling": -1.454, "optB86b-vdW": -1.486, "HSE06": -1.847, "methods_agree_on_the_sign": "yes"}}, "r²SCAN+rVV10_structure_with_the_dipole_towards_the_semiconductor": {"cell_A": [[5.5403, -3.1987, 0.0], [5.5403, 3.1987, 0.0], [0.0, 0.0, 24.0]], "fractional_positions": {"Se": "0.0000 0.0000 0.2893; 0.3334 0.9998 0.4091; 0.0000 0.0000 0.5545; 0.3333 0.3333 0.2893; 0.6667 0.3334 0.4091; 0.3333 0.3333 0.5543; 0.6667 0.6667 0.2892; 0.9998 0.6667 0.4091; 0.6667 0.6667 0.5550", "Ga": "0.6667 0.9999 0.3418; 0.3337 0.9994 0.5058; 0.9999 0.3334 0.3418; 0.6669 0.3337 0.5058; 0.3334 0.6667 0.3418; 0.9994 0.6669 0.5058", "P": "0.8333 0.8333 0.7097; 0.8333 0.3334 0.7097; 0.3334 0.8333 0.7097; 0.3333 0.3333 0.7118", "B": "0.0000 0.0000 0.7103; 0.0001 0.4999 0.7103; 0.4999 0.0001 0.7103; 0.4999 0.4999 0.7103"}}, "run_times": ["r²SCAN+rVV10 relaxation in VASP, 5 runs (2 to 5 atoms): 28 to 775 s each on 8 vCPUs (AMD EPYC).", "rev-vdW-DF2 relaxation in VASP, 3 runs (2 to 5 atoms): 58 to 297 s each on 8 vCPUs (AMD EPYC).", "rev-vdW-DF2 relaxation in VASP, 8 runs (23 atoms): 130 to 1,046 s each on 32 vCPUs (AMD EPYC, Intel Xeon).", "r²SCAN+rVV10 relaxation in VASP, 2 runs (23 atoms): 552 to 579 s each on 32 vCPUs (AMD EPYC, Intel Xeon).", "r²SCAN+rVV10 single point and bands in VASP, 2 runs (23 atoms): 413 to 600 s each on 32 vCPUs (AMD EPYC).", "r²SCAN+rVV10 single points in VASP (8 atoms): 370 s on 8 vCPUs (AMD EPYC).", "rev-vdW-DF2 single point and bands in VASP, 2 runs (23 atoms): 285 to 403 s each on 32 vCPUs (AMD EPYC, Intel Xeon).", "rev-vdW-DF2 single point and bands with spin–orbit coupling in VASP, 2 runs (23 atoms): 1,544 to 1,986 s each on 32 vCPUs (AMD EPYC).", "rev-vdW-DF2 single points in VASP (8 atoms): 315 s on 8 vCPUs (Intel Xeon).", "optB86b-vdW relaxation in VASP, 3 runs (2 to 5 atoms): 38 to 291 s each on 8 vCPUs (AMD EPYC).", "optB86b-vdW relaxation in VASP, 2 runs (23 atoms): 276 to 320 s each on 32 vCPUs (AMD EPYC).", "optB86b-vdW single point and bands in VASP, 2 runs (23 atoms): 459 to 499 s each on 32 vCPUs (AMD EPYC, Intel Xeon).", "optB86b-vdW single points in VASP (8 atoms): 277 s on 8 vCPUs (AMD EPYC).", "r²SCAN+rVV10 single points with spin in VASP, 2 runs (23 atoms): 1,074 to 1,635 s each on 32 vCPUs (AMD EPYC, Intel Xeon).", "r²SCAN+rVV10 single points of the layers, together and alone, in VASP, 2 runs (23 atoms): 609 to 682 s each on 32 vCPUs (AMD EPYC).", "HSE06-D3(BJ) single point in VASP, 2 runs (23 atoms): 720 to 769 s each on 32 vCPUs (AMD EPYC)."]}